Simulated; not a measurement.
{"film": "amorphous In–Sn oxide (In:Sn = 1:1)", "defect": "an oxygen vacancy", "series": "Oxygen vacancies in amorphous In–Sn oxide (In:Sn = 1:1), from site to site", "method": "Plane-wave PAW DFT in our DFT code, at the one k-point (¼, ¼, ¼) and at the film's own fixed lattice. r²SCAN found the structures, with the middle of a smooth cutoff at 330 eV in the searches and then at 540 eV. HSE06, DD-PBE0 and HISS are single points at those structures, at 510 eV. DD-PBE0 has 1/ε∞ = 0.252 of exact exchange, by the film's calculated ε∞, and HISS is a double range-separated hybrid. An even number of electrons was relaxed without spin, and then tested for a lower magnetic state in r²SCAN, but in the hybrids only at saddles with a narrow gap. \"HSE06, relaxed\" is no single point, but has each structure converged again in HSE06. At each charge DFT relaxed starting structures about the site, and for a full shell that stayed there a learned potential proposed more. The lowest form at the site was taken, which needn't be the lowest in the cell. Where hops were searched, it then settled, step by step, into any lower minimum that it reaches with its electrons kept, either over less than 0.2 eV or, if that minimum is no hop away, by a way no higher than its lowest hop. Values are for the settled form unless they say otherwise. A vacancy lies at that O site of the perfect film which is left over when all O are matched to those by the least movement, so it can move while trapped electrons stay on some of the same metals. An ionised one often settles at another site, and its main level then includes that move. Annealing, which wasn't done, would let an ionised one find lower sites and the glass close up further about it, and so raise its levels. Where no other start held two electrons, some moved metals or an O by 1 to 3 Å to make room for them, and how fast such a form arises is unknown. A hop moves an O or H by over 1.5 Å to another site, or changes what an H is bonded to. It keeps any trapped electrons at every minimum and saddle on its way, and in r²SCAN has a barrier back of at least 0.15 eV. Its barrier is r²SCAN's highest saddle over the start, with no zero-point energy or correction for images. Where it has several, those within 0.1 eV of that one were tested too, and some lower ones, as where its prefactor is large. Its rate adds the waiting time over any of them that lengthens the wait by a quarter or more in some method. An untested one may still be the slowest. A rate is along that one way, and counts no time in any minimum but the start. A hop's end may fall further. A single hop may be undone, so these aren't the activation energies of diffusion. Climbing-image nudged elastic bands (NEBs) ran towards the likeliest neighbouring minima. A saddle was sought at each hump, and any that converged was relaxed down both sides, until saddles, or NEBs with no hump, joined the two ends, or a few rounds had run. The lowest hops found are given, with each sort of end in turn. Rates are from harmonic transition-state theory with quantum modes and no thermal expansion, times Skodje and Truhlar's tunnelling factor for a parabolic barrier. A prefactor is one saddle's rate divided by exp(−barrier/kT), so it includes the zero-point energy, which the barrier leaves out. Every method's rate has r²SCAN's prefactor, in which any other mode within 15 cm⁻¹ of zero counts as 15. The modes are the whole cell's, at the lower cutoff. Structures and charges are r²SCAN's. A metal counts as bonded to O and to H within 2.65 and 2.45 Å for In and 2.6 and 2.35 Å for Sn. A bond to O is broken or made if it passes that by 0.15 Å on both sides. Coordinates are in Å from the O, the vacant site, the H or the middle of two H.", "film's_making": "The film is modelled by 6 cubic and periodic cells of 154 atoms, with no surface and no hydrogen of their own. They're fully oxidised (In at +3, Sn at +4), so no cation dopes them, and they have no carriers. A learned potential cooled each from a melt, at 30 K/ps from 1,900 to 700 K, at no pressure. Its cations began mixed at random, and cells so small can't show whether they would separate. 1 more of this film's cells was dropped for beginning to crystallise. r²SCAN relaxed the cells to zero pressure, though a cube keeps a shear stress, mostly of 1 to 2 GPa, and aged them: it put a vacancy (neutral, and +2) or a proton at each O, or a hydride beside each metal atom, relaxed, undid that and relaxed again, and kept forms that were over 0.04 eV lower with no O–O or metal–metal bond. A wider search can still find lower ones. A sputtered or ALD film isn't made so, and its structure may differ.", "known_errors": "A random sample of defects was repeated, across some tens of amorphous oxides of In or Sn with various other cations. At the same structures, 55 r²SCAN barriers differed in VASP by 0.04 eV (root mean square; 5% of their mean). Against the RPA at the same structures, 227 barriers differed by 14% of their mean in r²SCAN, 8% in HSE06, 7% in DD-PBE0 and 18% in HISS (root mean squares). On average r²SCAN's were 7% lower, and HISS's 7% higher. The following tests are of the same methods in amorphous In–Ga–Zn oxides, and not in this film. At 34 sites r²SCAN's search was repeated with twice the effort and another seed. Of their 50 lowest barriers, 37 stayed within 0.05 eV. The rest moved by a median of 24%, and three several-fold, mostly as the defect began in another form. At the full cutoff and with opposite finite differences, 12 hops' r²SCAN prefactors moved by 0.08 of a decade (root mean square; 20%), but the harmonic approximation itself wasn't tested. Converged again in cells eight times as large, in r²SCAN at the lower cutoff, 61 barriers moved by 0.10 eV (root mean square; 12% of their mean), and most where the defect rearranges the film widely. Nine more had saddles whose filled level lay over r²SCAN's conduction edge or within 0.3 eV of it, and at least four of those ionised. Even with their electrons kept at the defect, the nine fell by 25% on average (17% in HSE06 at those structures), and two by over 75%. ", "lab_check": "Nothing that this method gives for defects in this film has been checked against measurements. Against six measured amorphous oxides with Sn or Mg, HSE06's gaps were on average 31% too narrow, and HISS's and DD-PBE0's 12 and 15% off (root mean squares). What follows is of the same method in oxides of In, Ga and Zn alone. We found no measured barrier or rate that is known to be this defect's, so these values are unchecked. Models of films' anneals and transistors' drift that were built on like calculations have missed their tests against measurements.", "cell": {"atoms": "In28 Sn28 O98", "side_Å": 12.58, "film's_density_g/cm³": 6.7}, "site": "cell 4, site 80 (In2Sn2), an O that was chosen at random, apart from its cell's others", "charges": [{"charge": "+2", "start": {"vacant_O_site_in_the_perfect_film,_which_isn't_the_chosen_one": {"its_metals_(and_how_many_O_each_has)": "Sn at 2.08 Å (6 O), Sn at 2.10 Å (5 O), In at 2.22 Å (6 O), Sn at 2.31 Å (6 O)", "Bader_charge_e": -1.3, "electron's_potential_energy_over_the_mean_at_O_eV": -0.79}}, "search": "24 relaxations at neighbouring places, 51 NEBs and 44 saddles", "hops": [{"hop": "the vacancy moves", "saddles_on_the_way": 2, "at_the_highest": "a rearrangement on the way", "film's_change": {"furthest_move": "O by 2.36 Å", "move_over_0.5_Å": "6 O and 3 Sn", "bonds_broken": "4 In–O and 4 Sn–O", "bonds_made": "5 In–O and 6 Sn–O"}, "saddle": {"its_unstable_mode_moves_most": "O", "moving_O's_metals": "Sn at 2.04 Å (5 O), In at 2.08 Å (5 O), In at 2.42 Å (5 O)", "atoms_within_3.5_Å_of_the_moving_O_xyz": "O 0.00 0.00 0.00; Sn 1.94 0.55 -0.32; In -0.89 0.99 1.59; In 0.10 -0.85 -2.27; Sn 0.56 -2.36 1.22; O 2.33 -1.15 0.82; O 1.09 2.26 -1.38; O 2.08 -0.41 -2.02; O 0.50 2.67 1.43; O 0.92 -2.86 -0.66; O -1.52 -2.54 0.84; Sn -0.95 2.47 -1.79; O -0.85 0.87 -2.97; O -2.38 -0.10 2.52", "imaginary_wavenumber_cm⁻¹": 54}, "end": {"metals_about_the_emptied_site": "InSn2"}, "end_over_the_start_eV": {"r²SCAN": -0.2, "HSE06": -0.13, "DD-PBE0": -0.12, "HISS": 0.01, "HSE06, relaxed": -0.13}, "barrier_eV": {"r²SCAN": 0.48, "HSE06": 0.53, "DD-PBE0": 0.53, "HISS": 0.66, "HSE06, relaxed": 0.52}, "barrier's_range_across_methods": {"eV": 0.19, "percent_of_their_mean": 34}, "zero-point_change_eV": -0.02, "rates": {"100 °C": {"prefactor_THz": 25.0, "log10_of_the_rate_per_second": {"r²SCAN": 6.9, "HSE06": 6.2, "DD-PBE0": 6.2, "HISS": 4.4, "HSE06, relaxed": 6.4}, "range_in_decades": 2.5}, "250 °C": {"prefactor_THz": 24.0, "log10_of_the_rate_per_second": {"r²SCAN": 8.8, "HSE06": 8.3, "DD-PBE0": 8.2, "HISS": 7.0, "HSE06, relaxed": 8.4}, "range_in_decades": 1.8}, "400 °C": {"prefactor_THz": 24.0, "log10_of_the_rate_per_second": {"r²SCAN": 9.8, "HSE06": 9.4, "DD-PBE0": 9.4, "HISS": 8.4, "HSE06, relaxed": 9.5}, "range_in_decades": 1.4}}}, {"hop": "the vacancy moves", "saddles_on_the_way": 2, "at_the_highest": "a rearrangement on the way", "film's_change": {"furthest_move": "O by 2.43 Å", "move_over_0.5_Å": "7 O, 2 Sn and 1 In", "bonds_broken": "5 In–O and 2 Sn–O", "bonds_made": "3 In–O and 3 Sn–O"}, "saddle": {"its_unstable_mode_moves_most": "O", "moving_O's_metals": "Sn at 1.98 Å (5 O), In at 2.15 Å (6 O)", "atoms_within_3.5_Å_of_the_moving_O_xyz": "O 0.00 0.00 0.00; Sn 1.66 0.72 -0.80; In -1.33 0.99 1.38; O 0.30 0.98 2.71; In 1.46 -0.76 2.40; O 1.57 2.45 0.35; O 1.83 -0.73 -2.21; O -2.14 -0.91 1.84; Sn -2.28 -0.09 -2.07; O -1.19 2.96 0.36; O -1.18 -1.67 -2.58; O -0.84 0.82 -3.19; O 1.52 2.15 -2.18; O -1.07 -3.29 -0.33", "imaginary_wavenumber_cm⁻¹": 133}, "end": {"metals_about_the_emptied_site": "InSn2"}, "end_over_the_start_eV": {"r²SCAN": 0.05, "HSE06": -0.09, "DD-PBE0": -0.08, "HISS": -0.11, "HSE06, relaxed": -0.09}, "barrier_eV": {"r²SCAN": 0.5, "HSE06": 0.53, "DD-PBE0": 0.53, "HISS": 0.62, "HSE06, relaxed": 0.52}, "barrier's_range_across_methods": {"eV": 0.11, "percent_of_their_mean": 21}, "zero-point_change_eV": -0.01, "rates": {"100 °C": {"prefactor_THz": 6.2, "log10_of_the_rate_per_second": {"r²SCAN": 6.0, "HSE06": 5.7, "DD-PBE0": 5.6, "HISS": 4.4, "HSE06, relaxed": 5.7}, "range_in_decades": 1.5}, "250 °C": {"prefactor_THz": 6.1, "log10_of_the_rate_per_second": {"r²SCAN": 7.9, "HSE06": 7.7, "DD-PBE0": 7.7, "HISS": 6.8, "HSE06, relaxed": 7.7}, "range_in_decades": 1.1}, "400 °C": {"prefactor_THz": 6.0, "log10_of_the_rate_per_second": {"r²SCAN": 9.0, "HSE06": 8.8, "DD-PBE0": 8.8, "HISS": 8.2, "HSE06, relaxed": 8.9}, "range_in_decades": 0.9}}}, {"hop": "the vacancy moves", "saddles_on_the_way": 1, "film's_change": {"furthest_move": "O by 1.87 Å", "move_over_0.5_Å": "4 O and 2 Sn", "bonds_broken": "2 In–O and 1 Sn–O", "bonds_made": "1 In–O and 3 Sn–O"}, "saddle": {"its_unstable_mode_moves_most": "O", "moving_O's_metals": "Sn at 1.91 Å (5 O), In at 2.00 Å (5 O)", "atoms_within_3.5_Å_of_the_moving_O_xyz": "O 0.00 0.00 0.00; Sn 0.04 1.85 0.46; In 0.94 -1.65 -0.63; O -2.24 1.54 0.61; O 2.12 2.02 0.85; O -0.55 -1.83 -2.40; O 2.88 -1.30 -0.01; O -2.71 -0.69 -1.47; O -0.29 -3.20 -0.09; In -1.36 0.12 -2.91; O 1.18 -1.28 2.71; O -0.10 3.13 -1.03; O 0.40 1.10 -3.18; Sn -2.07 -2.59 -1.10", "imaginary_wavenumber_cm⁻¹": 100}, "end": {"metals_about_the_emptied_site": "In2Sn"}, "end_over_the_start_eV": {"r²SCAN": 0.36, "HSE06": 0.3, "DD-PBE0": 0.31, "HISS": 0.36, "HSE06, relaxed": 0.29}, "barrier_eV": {"r²SCAN": 0.57, "HSE06": 0.44, "DD-PBE0": 0.45, "HISS": 0.37, "HSE06, relaxed": 0.43}, "barrier's_range_across_methods": {"eV": 0.2, "percent_of_their_mean": 44}, "zero-point_change_eV": 0.01, "rates": {"100 °C": {"prefactor_THz": 25.0, "log10_of_the_rate_per_second": {"r²SCAN": 5.7, "HSE06": 7.4, "DD-PBE0": 7.4, "HISS": 8.4, "HSE06, relaxed": 7.5}, "range_in_decades": 2.7}, "250 °C": {"prefactor_THz": 29.0, "log10_of_the_rate_per_second": {"r²SCAN": 8.0, "HSE06": 9.2, "DD-PBE0": 9.2, "HISS": 9.9, "HSE06, relaxed": 9.3}, "range_in_decades": 1.9}, "400 °C": {"prefactor_THz": 32.0, "log10_of_the_rate_per_second": {"r²SCAN": 9.2, "HSE06": 10.2, "DD-PBE0": 10.2, "HISS": 10.7, "HSE06, relaxed": 10.3}, "range_in_decades": 1.5}}, "notes": ["In HISS there is little or no barrier back, so the end wouldn't last."]}]}, {"charge": "0", "start": {"vacant_O_site_in_the_perfect_film": {"its_metals_(and_how_many_O_each_has)": "Sn at 2.00 Å (6 O), Sn at 2.10 Å (6 O), In at 2.17 Å (6 O), In at 2.47 Å (6 O)", "Bader_charge_e": -1.33, "electron's_potential_energy_over_the_mean_at_O_eV": 0.0}, "trapped_electrons": {"of_the_highest_filled_level": "Sn with 4 O has 26% (and gains 0.93 e)"}}, "search": "12 relaxations at neighbouring places, 9 NEBs and 13 saddles", "ionising": "It can give electrons to the conduction band. In r²SCAN the lowest such way found has its top 0.04 eV over the start. That is only an upper bound, and has no rate, since the band lies well over its true edge at this k-point.", "hops": "None with a converged saddle and its electrons trapped all the way was found within about 3.5 eV, which doesn't show that there is none.", "notes": ["The search went on past any minimum in which its electrons stayed on the same two metals, or in the same lone pair of a Sn, Sb or Ge, and counted that as its own site."]}], "note_on_the_runs": "A run of rough relaxations has up to four, with the time of all and the steps of the longest.", "run_times": ["rough r²SCAN relaxations of a search, in our DFT code, 14 runs (153 atoms): 211 to 901 s each on 4 vCPUs (AMD EPYC, AMD EPYC 9755, Intel Xeon).", "rough r²SCAN bands, with their saddles and descents, in our DFT code, 60 runs (153 atoms): 151 to 4,723 s each on 4 vCPUs (AMD EPYC, AMD EPYC 9755, Intel Xeon).", "r²SCAN saddle search and single point, in our DFT code, 4 runs (153 atoms): 159 to 581 s each on 8 vCPUs (AMD EPYC, Intel Xeon).", "single points in HSE06, DD-PBE0, HISS, with the search for lower states, in our DFT code, 3 runs (153 atoms): 38 to 41 s each on one H100.", "HSE06 saddle search and single point, in our DFT code, 3 runs (153 atoms): 29 to 49 s each on one H100.", "r²SCAN relaxation and single point, in our DFT code, 3 runs (153 atoms): 132 to 136 s each on 8 vCPUs (AMD EPYC).", "single points in HSE06, DD-PBE0, HISS, with the search for lower states, in our DFT code, 3 runs (153 atoms): 877 to 2,021 s each on 16 vCPUs (AMD EPYC, Intel Xeon).", "HSE06 relaxation and single point, in our DFT code, 2 runs (153 atoms): 520 to 611 s each on 16 vCPUs (AMD EPYC, Intel Xeon).", "the whole cell's rough r²SCAN force constants, by finite differences, in our DFT code, 4 runs (153 atoms): 2,670 to 4,029 s each on 16 vCPUs (AMD EPYC, Intel Xeon 6975P-C).", "HSE06 relaxation and single point, in our DFT code (153 atoms): 23 s on one H100.", "the whole cell's rough r²SCAN force constants, by finite differences, in our DFT code, 2 runs (153 atoms): 158 to 159 s each on one H100.", "single points in r²SCAN, HSE06, DD-PBE0, HISS, with the search for lower states, in our DFT code, 4 runs (153 atoms): 37 to 47 s each on one H100."]}